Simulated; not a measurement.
{"subject": "Segregation of Si to the Σ5 (001) twist boundary of Al (fcc)", "series": ["Guests at the Σ5 (001) twist boundary of Al (fcc), in which the guest changes", "Si at the grain boundaries of Al (fcc), in which the boundary changes", "Si at the Σ5 (001) twist boundary of fcc metals, in which the host changes"], "method": "Plane-wave PAW r²SCAN, at a cutoff of 300 eV, with no spin–orbit coupling, zero-point energy or entropy. The periodic cell has 150 sites and one guest for every 0.80 nm² of the boundary, 8.9 Å from its images. Its size is fixed, and its second boundary, whose atoms are held, is 16.3 Å away. The learned potential PET-MAD proposed forms at the boundary from 88 starts. r²SCAN relaxed 11 of those forms, mostly the likeliest to be lowest. The perfect crystal, in a cell of 256 sites, was searched likewise. The starts had the guest both on sites and in holes, and an atom that it replaces goes to the perfect crystal. The boundary has more symmetry than the whole cell, so some of the forms that were relaxed may be near copies. Only the lowest of any that match is listed. A guest beside a vacancy wasn't tried, and a large one may lie lower there. Relaxations ran to 0.015 eV/Å, looser than the program's default, on 5 k-points with a Gaussian smearing of 0.25 eV. Each energy is a single point on 24 k-points, at a smearing of 0.15 eV, with a search for lower electronic states, extrapolated to no smearing. In those the program solves a few k-points and interpolates to the rest, which isn't its default, and the search's trials take a coarser mesh. The other cells' meshes are about as dense. The other methods are such single points on r²SCAN's lowest structures, scaled to their own volume of Al: PBEsol (300 eV, lengths × 1.0048) and RPBE (300 eV, lengths × 1.0177). Neighbours are an element's atoms up to 1.25 times as far as its nearest. A Bader charge is left out where the program warned that the basins are ill-defined. A segregation energy is a form's energy less that of the guest's lowest form in the perfect crystal, so a negative one means that the boundary binds it. Whether the guest would dissolve or precipitate isn't tested.", "known_errors": "In our tests on 14 cases in metals, twice the area moved the lowest segregation energy by 0.04 eV on average (6% of the mean size, and at most 0.20 eV), and the change in the work of separation by 0.05 eV on average (5% of the mean size, and at most 0.39 eV). Harder searches on other potentials found a form over 0.05 eV lower, in the bulk or at the boundary, in none of 40 random cases, and on the faces in 1 of 40.", "lab_check": "This sort missed its lab check, of segregation energies in metals. Differences between guests' enthalpies in one metal were off by 0.43 eV, or 139% of their measured size. The median of three of our higher-energy boundaries stood for a polycrystal. Ours is the lowest site's energy at 0 K, while a measurement is made hot, and averages over many sites.", "clean_boundary": {"method": "r²SCAN", "crystal": "fcc", "sigma": 5, "disorientation_deg": 36.87, "energy_J_m2": 0.483, "excess_volume_A": 0.28, "work_of_separation_J_m2": 1.65, "roomiest_hole_radius_A": 2.11, "roomiest_hole_radius_in_the_bulk_A": 2.0, "repeat_in_coincidence_cells": 1, "found_by": "A search of 1,815 trials on interatomic potentials, ranked by the learned PET-MAD, varied the grains' slide, the boundary's number of atoms and its repeat, at the crystal's composition. r²SCAN relaxed the lowest candidates, and this is the lowest of those that ended soundly, or the simplest that ties with it."}, "in_the_perfect_crystal": [{"form": "in place of Al", "r²SCAN": {"site_without_the_guest": {"neighbours": "12 Al at a mean 2.82 Å", "Voronoi_volume_A3": 15.9}, "guest_to_neighbours_A": {"Al": [2.81, 2.81, 2.81, 2.81, 2.81, 2.81, 2.81, 2.81, 2.81, 2.81, 2.81, 2.81]}, "guest_Voronoi_volume_A3": 15.7, "largest_move_of_the_host_A": 0.02, "guest_Bader_charge_e": -1.62}}], "at_the_boundary": [{"form": "in place of Al, 1.2 Å from the plane", "r²SCAN": {"site_without_the_guest": {"neighbours": "10 Al at a mean 2.79 Å", "Voronoi_volume_A3": 16.9}, "guest_to_neighbours_A": {"Al": [2.56, 2.71, 2.71, 2.71, 2.72, 2.74, 2.74, 2.79, 2.85, 3.0]}, "guest_Voronoi_volume_A3": 16.2, "largest_move_of_the_host_A": 0.14, "segregation_energy_eV": -0.28}}, {"form": "in place of Al, 3.2 Å from the plane (the tightest site)", "r²SCAN": {"site_without_the_guest": {"neighbours": "12 Al at a mean 2.81 Å", "Voronoi_volume_A3": 15.7}, "guest_to_neighbours_A": {"Al": [2.73, 2.74, 2.74, 2.74, 2.79, 2.8, 2.8, 2.81, 2.84, 2.84, 2.84, 2.85]}, "guest_Voronoi_volume_A3": 15.4, "largest_move_of_the_host_A": 0.03, "segregation_energy_eV": -0.03}}, {"form": "in place of Al, 0.9 Å from the plane (the roomiest site)", "r²SCAN": {"site_without_the_guest": {"neighbours": "12 Al at a mean 2.92 Å", "Voronoi_volume_A3": 17.9}, "guest_to_neighbours_A": {"Al": [2.79, 2.79, 2.82, 2.83, 2.86, 2.86, 2.88, 2.88, 3.04, 3.05, 3.06, 3.07]}, "guest_Voronoi_volume_A3": 17.7, "largest_move_of_the_host_A": 0.04, "guest_Bader_charge_e": -1.06, "segregation_energy_eV": 0.05}}], "lowest_form": {"segregation_energy_eV": {"r²SCAN": -0.28, "PBEsol": -0.2, "RPBE": -0.2}, "agreement": "The methods agree on the sign. In r²SCAN, PBEsol and RPBE the boundary binds the guest. They span 0.08 eV, or 29% of the largest."}, "cohesion": {"method": "The cell is parted at the weakest cut that was found for the clean boundary (others may be as weak) by 13 Å of vacuum, with a dipole correction, and relaxed. The change in the work of separation is the guest's energy on the faces less that in its lowest form at the boundary (Rice and Wang's measure), so a positive one strengthens it and a negative one embrittles it. This is ideal brittle parting, with no plasticity, and it matters only as far as the guest gathers there. r²SCAN relaxed 3 of the potential's forms on the faces.", "lab_check": "This sort passed its lab check, of the sign of a guest's effect on cohesion in metals. Most of those measurements are loose, and the size of the change is unchecked.", "with_the_guest_in_its_lowest_form_on_or_just_under_either_face": {"form": "added, 1.7 Å beyond the outermost plane of a face", "r²SCAN": {"guest_to_neighbours_A": {"Al": [2.56, 2.56, 2.56, 2.56]}, "largest_move_of_the_host_A": 0.12, "guest_Bader_charge_e": -1.78, "change_in_work_function_eV": 0.25, "segregation_energy_eV": -0.37}, "change_in_work_of_separation_eV_per_guest": {"r²SCAN": -0.09, "PBEsol": 0.03, "RPBE": -0.11}, "at_this_coverage": {"r²SCAN": {"J_m2": -0.02, "percent_of_the_clean_work": -1.1}}, "agreement": "In r²SCAN and RPBE it lowers the work of separation of the boundary. In PBEsol the value is within 0.05 eV of zero. They span 0.14 eV, or 127% of the largest.", "on_another_form": "In PBEsol the change is that of another of r²SCAN's forms there, which lies lower in that method."}, "with_the_guest_left_where_that_cut_finds_it": {"form": "in place of Al, 0.1 Å beneath the outermost plane of a face", "r²SCAN": {"site_without_the_guest": {"neighbours": "8 Al at a mean 2.83 Å"}, "guest_to_neighbours_A": {"Al": [2.72, 2.72, 2.72, 2.72, 2.78, 2.78, 2.78, 2.78]}, "largest_move_of_the_host_A": 0.09, "guest_Bader_charge_e": -1.72, "change_in_work_function_eV": 0.0, "segregation_energy_eV": -0.3}, "change_in_work_of_separation_eV_per_guest": {"r²SCAN": -0.02, "PBEsol": 0.03, "RPBE": 0.0}, "at_this_coverage": {"r²SCAN": {"J_m2": 0.0, "percent_of_the_clean_work": -0.2}}, "agreement": "In r²SCAN, PBEsol and RPBE the value is within 0.05 eV of zero."}}, "structure": {"about": "The lowest form at the boundary, relaxed in r²SCAN, in Å, from the guest outwards. The boundary is normal to z.", "cell": [[6.316, 6.316, 0.0], [-6.316, 6.316, 0.0], [0.575, -1.768, 30.527]], "atoms": "Si 0.00 0.00 0.00; Al 0.69 0.52 -2.41; Al -2.40 1.24 -0.11; Al 0.66 -1.89 1.82; Al -0.58 1.92 1.83; Al 1.91 0.68 1.82; Al -1.87 -0.61 1.91; Al -1.23 -2.45 -0.09; Al 2.53 -1.19 -0.13; Al 1.29 2.52 -0.38; Al -1.89 -0.72 -2.23; Al 1.90 -2.03 -2.53; Al 0.03 0.01 3.83; Al -3.74 -1.21 -0.11; Al -0.60 3.02 -2.49; Al -1.28 3.82 -0.08; Al 1.31 -3.81 -0.39; Al 3.86 1.27 -0.09; Al -0.61 -3.29 -2.49; Al 3.13 1.84 -2.52; Al -3.16 1.83 -2.53; Al -0.01 -1.35 -4.40; Al -1.23 1.14 -4.40; Al -1.25 -2.52 3.83; Al -2.51 1.29 3.82; Al 2.53 -1.24 3.82; Al 1.29 2.54 3.83; Al -0.58 -4.39 1.82; Al -4.39 0.68 1.81; Al 3.15 -3.14 1.80; Al -3.15 -3.14 1.80; Al 0.67 4.41 1.82; Al 4.43 -0.62 1.89; Al 4.45 -0.70 -2.22; Al 2.56 -0.10 -4.41; Al 1.27 2.42 -4.49; Al 1.87 4.32 -2.52; Al -3.78 -1.24 3.83; Al 1.28 -3.77 3.83; Al -1.25 3.80 3.82; Al 3.81 1.29 3.82; Al -2.50 -2.60 -4.42; Al -3.74 -0.10 -4.43; Al 1.27 -3.88 -4.50; Al -1.89 -0.62 5.82; Al 0.64 -1.88 5.83; Al -0.62 1.91 5.83; Al 1.91 0.65 5.83; Al -5.62 0.57 -2.51; Al 0.00 6.29 -0.08; Al -2.49 3.72 -4.42; Al 0.65 0.53 -6.42; Al -0.01 4.96 -4.42; Al -1.87 -0.72 -6.43; Al 5.06 1.14 -4.42; Al 1.91 -1.98 -6.43; Al -0.62 3.06 -6.43; Al -0.62 -3.25 -6.43; Al -3.15 -3.14 5.82; Al -0.61 -4.41 5.82; Al -4.41 0.65 5.83; Al 3.17 -3.14 5.83; Al 4.43 -0.62 5.82; Al 0.64 4.44 5.83; Al 0.03 -6.30 3.82; Al -3.12 1.81 -6.43; Al 3.18 1.81 -6.43; Al -0.01 0.02 7.83; Al 4.44 -0.72 -6.43; Al 1.91 4.33 -6.43; Al -1.26 -2.51 7.82; Al -2.51 1.27 7.83; Al 2.53 -1.26 7.82; Al 1.27 2.55 7.83; Al 0.02 -1.36 -8.43; Al -5.66 0.53 -6.43; Al -1.24 1.17 -8.43; Al 1.27 -3.77 7.82; Al -3.79 -1.26 7.83; Al -1.26 3.80 7.82; Al 3.80 1.27 7.83; Al 2.55 -0.09 -8.43; Al 1.28 2.43 -8.43; Al -2.51 -2.61 -8.43; Al -3.77 -0.09 -8.43; Al 1.28 -3.88 -8.43; Al -2.51 3.70 -8.43; Al 0.02 4.96 -8.43; Al 5.08 1.17 -8.43; Al 1.89 0.64 9.76; Al 0.60 -1.89 9.83; Al -1.89 -0.65 9.83; Al -0.64 1.93 9.84; Al -0.01 -6.30 7.83; Al 0.65 0.55 -10.42; Al -1.87 -0.72 -10.43; Al -4.42 0.64 9.76; Al 1.92 -1.98 -10.42; Al -0.64 -4.38 9.84; Al -3.13 -3.14 9.84; Al 0.60 4.43 9.84; Al 4.43 -0.65 9.84; Al 3.18 -3.14 9.84; Al -0.61 3.07 -10.42; Al -0.61 -3.24 -10.42; Al -3.14 1.81 -10.42; Al 3.18 1.81 -10.42; Al 4.44 -0.72 -10.43; Al 1.92 4.33 -10.42; Al 0.02 0.05 11.74; Al -5.66 0.55 -10.42; Al 2.48 -1.23 11.74; Al 1.29 2.52 11.75; Al -2.55 1.23 11.75; Al -1.28 -2.51 12.04; Al 3.77 1.23 11.75; Al 1.29 -3.80 11.75; Al -3.84 -1.23 11.74; Al 0.03 -1.34 -12.43; Al -1.24 1.19 -12.43; Al 2.54 -0.09 -12.43; Al -1.28 3.81 12.04; Al 1.29 2.44 -12.43; Al -2.50 -2.62 -12.43; Al -3.78 -0.09 -12.43; Al 1.29 -3.87 -12.42; Al -2.50 3.70 -12.43; Al 0.02 -6.27 11.74; Al 0.03 4.98 -12.43; Al 5.07 1.19 -12.43; Al 1.87 0.67 13.88; Al -0.70 -0.60 14.17; Al -1.89 1.96 14.18; Al 0.66 0.58 -14.44; Al -1.87 -0.71 -14.36; Al 0.59 -3.07 14.17; Al 0.59 3.24 14.17; Al -4.45 0.67 13.88; Al 3.15 -1.89 14.18; Al -3.16 -1.89 14.18; Al 1.91 -2.00 -14.44; Al -0.58 3.07 -14.44; Al -0.58 -3.24 -14.44; Al 3.16 1.82 -14.44; Al -3.16 1.82 -14.44; Al -1.89 -4.35 14.18; Al 4.45 -0.71 -14.36; Al 1.91 4.31 -14.44; Al 5.62 -0.60 14.17; Al -5.65 0.58 -14.44"}, "run_times": ["relaxations with the learned potential PET-MAD, which propose the guest's sites, 3 runs (150 to 256 atoms): 136 to 370 s each on 16 vCPUs (AMD EPYC, Intel Xeon).", "r²SCAN relaxation, 23 runs (150 to 257 atoms): 35 to 252 s each on 8 vCPUs (AMD EPYC, Intel Xeon).", "r²SCAN single point, with a search for lower electronic states, in the DFT code (256 atoms): 177 s on 32 vCPUs (Intel Xeon).", "r²SCAN single point, with a search for lower electronic states, in the DFT code (256 atoms): 20 s on one H100.", "PBEsol stresses of the perfect crystal, for its lattice, in the DFT code (1 atoms): 4 s on 16 vCPUs (AMD EPYC).", "PBEsol single point, with a search for lower electronic states, in the DFT code, 5 runs (150 to 256 atoms): 13 to 20 s each on one H100.", "RPBE stresses of the perfect crystal, for its lattice, in the DFT code (1 atoms): 4 s on 16 vCPUs (AMD EPYC).", "RPBE single point, with a search for lower electronic states, in the DFT code, 5 runs (150 to 256 atoms): 14 to 20 s each on one H100.", "r²SCAN single point, with a search for lower electronic states, in the DFT code, 12 runs (150 to 151 atoms): 92 to 214 s each on 16 vCPUs (AMD EPYC, Intel Xeon, Intel Xeon 6975P-C).", "PBEsol single point, with a search for lower electronic states, in the DFT code, 2 runs (150 atoms): 105 to 126 s each on 16 vCPUs (Intel Xeon 6975P-C).", "RPBE single point, with a search for lower electronic states, in the DFT code, 2 runs (150 atoms): 107 to 123 s each on 16 vCPUs (Intel Xeon 6975P-C)."]}